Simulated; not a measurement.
{"material": "P6₃/mmc NiSb(0001) on Fm-3m TmN(100)", "family": "metals on semiconductors and insulators", "design": {"substrate": "TmN", "film": "NiSb", "fit": 1}, "method": "One abrupt interface between two stoichiometric slabs in vacuum, at 0 K, with the film strained to the substrate. Each crystal was relaxed beforehand in r²SCAN+rVV10 in VASP. The learned potential PET-MAD ranked its faces and endings, and with D3 chose the arrangement, and but for a ferromagnet set the film's thinning and inner displacements and each slab's far face, which DFT holds as they are. r²SCAN+rVV10 in our DFT code (PAW, 480 eV, dipole correction) relaxed up to 6 Å on each side of the interface, and the same atoms of each slab alone, for up to three pairs of endings. The values are those of the pair with the highest work of separation less what its two cuts cost in the potential. Band edges are those of the unstrained bulk crystals in HSE06, plus any spin–orbit shift from r²SCAN in VASP, lined up by the atoms' potentials in each slab's middle, and followed to the interface along any field there.", "check_against_measurements": {"summary": "The barriers were compared with published measurements on 249 pairs, whatever face was measured and with a pair's two barriers related by its measured gap, and were 0.45 eV off for electrons and 0.53 for holes (root mean square), with the largest misses on wide gaps. Their differences between two substrates under one metal beat predicting none, though for electrons only narrowly without the gaps of over 5 eV, but those between two metals on one substrate didn't: they were 0.44 eV off against 0.38, though 70% of those measured at 0.2 eV or more had the right sign. The works were compared with those of 62 pairs, mostly from liquid drops on ceramics or glass and then raised by 28% (the median by which the solid metals' calculated surface energies exceed their liquids' measured surface tensions), and were 0.76 J/m² too high on average, most of all on nitrides, SiC and diamond, and their differences were worse than predicting none (1.04 against 0.54 J/m²). The dipole is unchecked. Where two metals' barriers were calculated to differ by 0.65 eV or more, the measured difference was typically a third of that, so a ranking of metals is the calculation's, and may not hold in real contacts. The 25 electron barriers that were calculated at 0.6 eV or less, with 1.5 eV or more for holes, were 0.5 eV too low on average. About a fifth of the library was added after this comparison: most of its magnets, ordered alloys and semimetals, every crystal of over 24 atoms, and those with Pr, Nd or a noble gas. Eleven electron barriers with those metals, seven of them Cr's, were then 0.77 eV off, or 0.43 without Cr on BN, which was 2.2 eV too low. Three more were stopped unfinished.", "properties": {"electron barrier": {"bar": "missed, with an error in a change of substrate of 0.63 eV, against a bar of 0.40 and 1.31 for predicting no change", "least_change_taken_as_resolved": "0.65 eV"}, "hole barrier": {"bar": "missed, with an error in a change of substrate of 0.80 eV, against a bar of 0.40 and 1.71 for predicting no change", "least_change_taken_as_resolved": "0.8 eV"}}, "failed": {"a barrier's change between two metals on one substrate": "an error of 0.44 eV, against a bar of 0.40 and 0.38 for predicting no change", "work of separation": "an error in a change of 1.04 J/m², against a bar of 0.45 and 0.54 for predicting no change"}}, "known_limit": "Against measurements of liquid metals on crystals with a gap, this method's works of separation did worse than predicting no change. They are those of ideal, clean faces, and can be many times the measured ones, above all on diamond, SiC and nitrides. Where our DFT code holds a lanthanide's 4f shell in the core, it uses pslibrary's PAW files with an added f projector. That projector was set by agreement with VASP, so a repeat in VASP isn't wholly independent. Where a line on other endings gives only their values, their warnings weren't printed. Such an ending may have a field, charge in its bands, next to no gap or rearranged atoms, as about half of those in a test of junctions did.", "warnings": ["The 4f electrons of Tm are held in the core, as for a trivalent atom.", "Nothing tests whether the two crystals would react, or whether this interface could be grown. Other faces, endings or oxygen contents can give very different values."], "caution": "Some of these results are doubtful; see the notes after them.", "substrate": {"formula": "TmN", "space_group": "Fm-3m", "lattice_lengths_A": [4.776, 4.776, 4.776], "face": "(100)", "cells_in_the_ending": 1, "outer_planes_before_relaxing": "TmN, TmN at 2.4 Å", "hse06_gap_eV": 0.94, "spin_orbit_coupling_included": true, "bare_ionisation_energy_eV": 3.99, "bare_electron_affinity_eV": 3.06}, "film": {"formula": "NiSb", "space_group": "P6_3/mmc", "lattice_lengths_A": [3.915, 3.915, 5.102], "face": "(0001)", "cells_in_the_ending": 1, "outer_planes_before_relaxing": "Ni, Sb at 1.3 Å, Ni at 2.6 Å", "bare_work_function_eV": 4.55}, "fit": "5 cells of NiSb(0001) on 6 of TmN(100), with [1-100] along [011], in 68.4 Å² and 170 atoms; the film is strained by +3.5% and −0.4% in the plane and −1.3% along its normal", "values": {"electron_barrier_eV": 0.08, "hole_barrier_eV": 0.86, "work_of_separation_J_per_m2": 2.25, "shortest_distance_across_A": 1.9, "interface_dipole_eV": 1.42}, "standard_errors": {"electron_barrier_eV": 0.2, "hole_barrier_eV": 0.2}, "definitions": {"electron_barrier_eV": "The substrate's conduction edge less the Fermi level.", "hole_barrier_eV": "The Fermi level less the substrate's valence edge.", "work_of_separation_J_per_m2": "The energy to part the interface into two relaxed slabs, with the film still strained.", "shortest_distance_across_A": "The shortest distance between an atom of the substrate and one of the film.", "interface_dipole_eV": "How far joining raises the film's levels against the substrate's, from where a common vacuum level puts them.", "standard_errors": "Rough allowances for tied endings, a field in a slab or charge in r²SCAN's bands. They aren't statistical, and leave out the method's own error."}, "search": ["the learned potential PET-MAD, with D3's dispersion, relaxed 32 placings of 2 pairs of endings, and has a work of separation of 2.22 J/m² for this one", "TmN ends, before relaxing and in one cell of its face, in TmN, TmN at 2.4 Å", "NiSb ends, before relaxing and in one cell of its face, in Ni, Sb at 1.3 Å, Ni at 2.6 Å", "the potential has no spin, and was given Y in place of Tm"], "other_endings": ["in the same DFT with NiSb ending in Sb, Ni at 1.3 Å, Sb at 2.6 Å, which ranks 1.47 J/m² behind: electron barrier 0.44 eV, hole barrier 0.50 eV, dipole +1.34 eV and work of separation 0.78 J/m²"], "bonding": "shortest distance across 1.90 Å (Ni–N, the film's atom first); contacts within 1.17 times their covalent radii and 0.7 Å of both atoms' shortest: Ni–N 7.3 per nm² at 1.90–1.94 Å, Sb–Tm 8.8 per nm² at 3.16–3.50 Å", "structure": {"cell_A": [[-6.755, 0.0, 0.0], [-3.377, -10.132, 0.0], [0.0, 0.0, 48.0]], "symbols": "Tm N Tm N Tm N Tm N Tm N Tm N Tm N Tm N Tm N Tm N Tm N Tm N Tm N Tm N Tm N Tm N Tm N Tm N Tm N Tm N Tm N Tm N Tm N Tm N Tm N Tm N Tm N Tm N Tm N Tm N Tm N Tm N Tm N Tm N Tm N Tm N Tm N Tm N Tm N Tm N Tm N Tm N Tm N Tm N Tm N Tm N Tm N Tm N Tm N Tm N Tm N Tm N Tm N Tm N Tm N Tm N Tm N Tm N Tm N Tm N Sb Ni Sb Ni Sb Ni Sb Ni Sb Ni Sb Ni Sb Ni Sb Ni Sb Ni Sb Ni Sb Ni Sb Ni Sb Ni Sb Ni Sb Ni Sb Ni Sb Ni Sb Ni Sb Ni Sb Ni Sb Ni Sb Ni Sb Ni Sb Ni Sb Ni", "substrate_atoms": 120, "positions_from_the_learned_potential_A": [[-5.07, -5.07, 6.6], [-6.76, -6.76, 6.65], [-6.75, -6.76, 9.02], [-5.07, -5.07, 9.0], [-5.07, -5.07, 11.51], [-6.76, -6.76, 11.51], [-6.76, -6.76, 13.9], [-5.07, -5.07, 13.9], [-5.07, -5.07, 16.29], [-6.76, -6.76, 16.29], [-6.76, -6.76, 18.68], [-5.07, -5.07, 18.68], [-5.07, -5.07, 21.07], [-6.76, -6.76, 21.07], [-6.76, -6.76, 23.45], [-5.07, -5.07, 23.45], [-5.06, -5.06, 25.94], [-6.76, -6.76, 25.93], [-6.76, -6.79, 28.32], [-5.08, -5.08, 28.34], [-5.07, -1.69, 6.6], [-6.76, -3.38, 6.65], [-6.75, -3.38, 9.02], [-5.07, -1.69, 9.0], [-5.07, -1.69, 11.51], [-6.76, -3.38, 11.51], [-6.76, -3.38, 13.9], [-5.07, -1.69, 13.9], [-5.07, -1.69, 16.29], [-6.76, -3.38, 16.29], [-6.76, -3.38, 18.68], [-5.07, -1.69, 18.68], [-5.07, -1.69, 21.07], [-6.76, -3.38, 21.07], [-6.76, -3.38, 23.45], [-5.07, -1.69, 23.45], [-5.05, -1.69, 25.96], [-6.74, -3.38, 25.93], [-6.76, -3.35, 28.33], [-5.07, -1.69, 28.37], [-8.44, -5.07, 6.6], [-3.38, -6.76, 6.65], [-3.38, -6.76, 9.02], [-1.69, -5.07, 9.0], [-1.69, -5.07, 11.51], [-3.38, -6.76, 11.51], [-3.38, -6.76, 13.9], [-1.69, -5.07, 13.9], [-1.69, -5.07, 16.29], [-3.38, -6.76, 16.29], [-3.38, -6.76, 18.68], [-1.69, -5.07, 18.68], [-1.69, -5.07, 21.07], [-3.38, -6.76, 21.07], [-3.38, -6.76, 23.45], [-1.69, -5.07, 23.45], [-1.69, -5.06, 25.94], [-3.38, -6.75, 25.94], [-3.39, -6.72, 28.32], [-8.42, -5.05, 28.27], [-1.69, -1.69, 6.6], [-3.38, -3.38, 6.65], [-3.38, -3.38, 9.02], [-1.69, -1.69, 9.0], [-1.69, -1.69, 11.51], [-3.38, -3.38, 11.51], [-3.38, -3.38, 13.9], [-1.69, -1.69, 13.9], [-1.69, -1.69, 16.29], [-3.38, -3.38, 16.29], [-3.38, -3.38, 18.68], [-1.69, -1.69, 18.68], [-1.69, -1.69, 21.07], [-3.38, -3.38, 21.07], [-3.38, -3.38, 23.45], [-1.69, -1.69, 23.45], [-1.71, -1.69, 25.93], [-3.39, -3.38, 25.97], [-3.34, -3.36, 28.49], [-1.71, -1.69, 28.2], [-5.07, -8.45, 6.6], [-3.38, -0.0, 6.65], [-3.38, -0.0, 9.02], [-5.07, -8.44, 9.0], [-5.07, -8.44, 11.51], [-3.38, 0.0, 11.51], [-3.38, 0.0, 13.9], [-5.07, -8.44, 13.9], [-5.07, -8.44, 16.29], [-3.38, 0.0, 16.29], [-3.38, 0.0, 18.68], [-5.07, -8.44, 18.68], [-5.07, -8.44, 21.07], [-3.38, 0.0, 21.07], [-3.38, 0.0, 23.45], [-5.07, -8.44, 23.45], [-5.07, -8.46, 25.93], [-6.77, -10.12, 25.97], [-3.34, -0.02, 28.48], [-5.04, -8.46, 28.28], [-8.44, -8.45, 6.6], [-0.0, -0.0, 6.65], [-6.75, -0.0, 9.02], [-8.45, -8.44, 9.0], [-8.44, -8.44, 11.51], [0.0, 0.0, 11.51], [0.0, 0.0, 13.9], [-8.44, -8.44, 13.9], [-8.44, -8.44, 16.29], [0.0, 0.0, 16.29], [0.0, 0.0, 18.68], [-8.44, -8.44, 18.68], [-8.44, -8.44, 21.07], [0.0, 0.0, 21.07], [0.0, 0.0, 23.45], [-8.44, -8.44, 23.45], [-8.44, -8.46, 25.95], [-10.12, -10.13, 25.93], [-0.01, -0.03, 28.33], [-8.46, -8.43, 28.34], [-6.47, -3.7, 41.4], [-5.37, -1.67, 40.22], [-0.9, -1.67, 39.05], [-5.39, -1.68, 37.7], [-6.49, -3.7, 36.48], [-5.38, -1.68, 35.22], [-0.93, -1.68, 33.98], [-5.38, -1.67, 32.76], [-6.48, -3.6, 31.47], [-5.24, -1.68, 30.28], [-3.09, -5.73, 41.4], [-1.99, -3.7, 40.22], [-4.28, -3.7, 39.05], [-2.01, -3.7, 37.7], [-3.11, -5.73, 36.48], [-2.0, -3.7, 35.22], [-4.25, -3.69, 33.96], [-2.0, -3.76, 32.61], [-3.21, -5.92, 31.47], [-8.17, -4.96, 30.17], [-9.85, -9.78, 41.4], [-8.75, -7.75, 40.22], [-4.28, -7.75, 39.05], [-8.77, -7.76, 37.7], [-9.86, -9.78, 36.48], [-8.76, -7.75, 35.22], [-4.3, -7.76, 34.0], [-8.8, -7.83, 32.73], [-9.85, -9.88, 31.47], [-8.7, -8.08, 30.24], [-6.47, -7.76, 41.4], [-5.37, -5.73, 40.22], [-7.66, -5.73, 39.05], [-5.39, -5.73, 37.7], [-6.49, -7.75, 36.48], [-5.38, -5.73, 35.22], [-7.68, -5.72, 34.01], [-5.42, -5.65, 32.74], [-6.58, -7.55, 31.47], [-5.33, -5.41, 30.24], [-3.09, -1.68, 41.4], [-5.37, -9.78, 40.22], [-7.66, -9.78, 39.05], [-5.39, -9.78, 37.7], [-3.11, -1.68, 36.48], [-5.38, -9.78, 35.22], [-7.63, -9.79, 33.96], [-5.38, -9.72, 32.61], [-3.09, -1.68, 31.53], [-4.82, -8.57, 30.17]], "relaxed_positions_A": [[-5.07, -5.07, 6.6], [-6.76, -6.76, 6.65], [-6.75, -6.76, 9.02], [-5.07, -5.07, 9.0], [-5.07, -5.07, 11.51], [-6.76, -6.76, 11.51], [-6.76, -6.76, 13.9], [-5.07, -5.07, 13.9], [-5.07, -5.07, 16.29], [-6.76, -6.76, 16.29], [-6.76, -6.76, 18.68], [-5.07, -5.07, 18.68], [-5.07, -5.07, 21.07], [-6.76, -6.76, 21.07], [-6.76, -6.76, 23.45], [-5.07, -5.07, 23.45], [-5.06, -5.05, 25.84], [-6.76, -6.76, 25.84], [-6.77, -6.78, 28.16], [-5.08, -5.1, 28.16], [-5.07, -1.69, 6.6], [-6.76, -3.38, 6.65], [-6.75, -3.38, 9.02], [-5.07, -1.69, 9.0], [-5.07, -1.69, 11.51], [-6.76, -3.38, 11.51], [-6.76, -3.38, 13.9], [-5.07, -1.69, 13.9], [-5.07, -1.69, 16.29], [-6.76, -3.38, 16.29], [-6.76, -3.38, 18.68], [-5.07, -1.69, 18.68], [-5.07, -1.69, 21.07], [-6.76, -3.38, 21.07], [-6.76, -3.38, 23.45], [-5.07, -1.69, 23.45], [-5.05, -1.69, 25.84], [-6.74, -3.38, 25.84], [-6.77, -3.34, 28.15], [-5.09, -1.69, 28.18], [-8.44, -5.07, 6.6], [-3.38, -6.76, 6.65], [-3.38, -6.76, 9.02], [-1.69, -5.07, 9.0], [-1.69, -5.07, 11.51], [-3.38, -6.76, 11.51], [-3.38, -6.76, 13.9], [-1.69, -5.07, 13.9], [-1.69, -5.07, 16.29], [-3.38, -6.76, 16.29], [-3.38, -6.76, 18.68], [-1.69, -5.07, 18.68], [-1.69, -5.07, 21.07], [-3.38, -6.76, 21.07], [-3.38, -6.76, 23.45], [-1.69, -5.07, 23.45], [-1.7, -5.06, 25.83], [-3.38, -6.75, 25.84], [-3.4, -6.73, 28.16], [-8.43, -5.04, 28.12], [-1.69, -1.69, 6.6], [-3.38, -3.38, 6.65], [-3.38, -3.38, 9.02], [-1.69, -1.69, 9.0], [-1.69, -1.69, 11.51], [-3.38, -3.38, 11.51], [-3.38, -3.38, 13.9], [-1.69, -1.69, 13.9], [-1.69, -1.69, 16.29], [-3.38, -3.38, 16.29], [-3.38, -3.38, 18.68], [-1.69, -1.69, 18.68], [-1.69, -1.69, 21.07], [-3.38, -3.38, 21.07], [-3.38, -3.38, 23.45], [-1.69, -1.69, 23.45], [-1.71, -1.69, 25.83], [-3.39, -3.38, 25.87], [-3.34, -3.35, 28.27], [-1.7, -1.69, 28.07], [-5.07, -8.45, 6.6], [-3.38, -0.0, 6.65], [-3.38, -0.0, 9.02], [-5.07, -8.44, 9.0], [-5.07, -8.44, 11.51], [-3.38, 0.0, 11.51], [-3.38, 0.0, 13.9], [-5.07, -8.44, 13.9], [-5.07, -8.44, 16.29], [-3.38, 0.0, 16.29], [-3.38, 0.0, 18.68], [-5.07, -8.44, 18.68], [-5.07, -8.44, 21.07], [-3.38, 0.0, 21.07], [-3.38, 0.0, 23.45], [-5.07, -8.44, 23.45], [-5.07, -8.45, 25.83], [-6.76, -10.13, 25.87], [-3.34, -0.03, 28.27], [-5.05, -8.47, 28.12], [-8.44, -8.45, 6.6], [-0.0, -0.0, 6.65], [-6.75, -0.0, 9.02], [-8.45, -8.44, 9.0], [-8.44, -8.44, 11.51], [0.0, 0.0, 11.51], [0.0, 0.0, 13.9], [-8.44, -8.44, 13.9], [-8.44, -8.44, 16.29], [0.0, 0.0, 16.29], [0.0, 0.0, 18.68], [-8.44, -8.44, 18.68], [-8.44, -8.44, 21.07], [0.0, 0.0, 21.07], [0.0, 0.0, 23.45], [-8.44, -8.44, 23.45], [-8.44, -8.46, 25.84], [-10.12, -10.13, 25.84], [-0.01, -0.03, 28.15], [-8.45, -8.41, 28.16], [-6.43, -3.71, 41.23], [-5.33, -1.69, 40.05], [-0.86, -1.69, 38.88], [-5.34, -1.69, 37.53], [-6.44, -3.71, 36.31], [-5.34, -1.69, 35.05], [-0.9, -1.68, 33.78], [-5.35, -1.67, 32.59], [-6.45, -3.6, 31.28], [-5.22, -1.68, 30.09], [-3.05, -5.74, 41.23], [-1.95, -3.71, 40.05], [-4.24, -3.71, 38.88], [-1.97, -3.71, 37.53], [-3.07, -5.74, 36.31], [-1.96, -3.71, 35.05], [-4.22, -3.7, 33.77], [-1.97, -3.77, 32.44], [-3.19, -5.93, 31.31], [-8.2, -4.9, 30.0], [-9.81, -9.79, 41.23], [-8.71, -7.77, 40.05], [-4.24, -7.76, 38.88], [-8.72, -7.77, 37.53], [-9.82, -9.79, 36.31], [-8.72, -7.77, 35.05], [-4.28, -7.76, 33.81], [-8.77, -7.83, 32.57], [-9.82, -9.9, 31.28], [-8.67, -8.08, 30.06], [-6.43, -7.77, 41.23], [-5.33, -5.74, 40.05], [-7.62, -5.74, 38.88], [-5.34, -5.74, 37.53], [-6.44, -7.77, 36.31], [-5.34, -5.74, 35.05], [-7.65, -5.73, 33.81], [-5.39, -5.65, 32.57], [-6.56, -7.55, 31.31], [-5.3, -5.41, 30.06], [-3.05, -1.69, 41.23], [-5.33, -9.79, 40.05], [-7.62, -9.79, 38.88], [-5.34, -9.79, 37.53], [-3.07, -1.69, 36.31], [-5.34, -9.79, 35.05], [-7.6, -9.79, 33.77], [-5.34, -9.71, 32.44], [-3.07, -1.68, 31.33], [-4.84, -8.62, 30.0]], "largest_force_eV_per_A": 0.013}, "notes_on_the_results": {"warnings": ["The Fermi level has reached r²SCAN's own conduction band, whose carriers hold it back, so the barriers are less sure. The edges are read just behind the relaxed atoms.", "The interface has rearranged, moving an atom of Ni in NiSb by 1.3 Å. The work includes that, and another search could end elsewhere."]}, "run_times": ["structure search with the learned potential PET-MAD and D3 (170 atoms): 292 s on 16 vCPUs (AMD EPYC).", "r²SCAN+rVV10 potentials and edges of a bulk crystal in our DFT code (2 atoms): 4 s on 16 vCPUs (AMD EPYC).", "HSE06 band edges of a bulk crystal in our DFT code (2 atoms): 7 s on 16 vCPUs (AMD EPYC).", "r²SCAN+rVV10 relaxation of a slab in our DFT code, 5 runs (50 to 170 atoms): 71 to 945 s each on 16 vCPUs (AMD EPYC).", "r²SCAN+rVV10 single point of a slab in our DFT code, 2 runs (170 atoms): 441 to 657 s each on 60 vCPUs (AMD EPYC).", "r²SCAN+rVV10 single point of a slab in our DFT code, 3 runs (50 to 120 atoms): 65 to 638 s each on 16 vCPUs (AMD EPYC, Intel Xeon)."]}